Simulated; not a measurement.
{"property": "how strain changes a point defect's energies", "host": "β-Ga2O3", "formula": "Ga2O3", "defect": "Fe on a site of Ga paired with S on a site of O", "symbol": "Fe_Ga–S_O", "method": "Plane-wave PAW DFT, in a supercell of 170 sites with one k-point away from Γ, Gaussian smearing of 0.01 eV and no symmetry, at 0 K and without vibrations, dispersion or spin–orbit coupling. Each charge starts from its own lowest site, structure and spin, which a search of many sites, rebonded shapes and random moves had found in r²SCAN and HSE06, without strain and with an older build. HSE06 relaxed the atoms to 0.005 eV/Å without strain, and to 0.01 at each strain of the series. DD-r²SCAN and r²SCAN each moved the atoms again, without strain. Each method has its own lattice and elastic constants, and its cutoff's middle is 510 eV in HSE06, 570 eV in DD-r²SCAN and 570 eV in r²SCAN. DD-r²SCAN is a dielectric-dependent global hybrid on r²SCAN, whose 26.5% of exact exchange is the inverse of r²SCAN's optical permittivity. G₀W₀ gives only the slope of the host's gap, on r²SCAN's orbitals and lattice and among 4×2×2 k-points, and warned that its gap or screening isn't converged. Each relaxed cell was searched for lower electronic states, with an open shell's net spin held. A strained one starts from the unstrained structure and magnetic order, so another form may come lower under strain. Dipoles come from the stress less the perfect supercell's, averaged over the defect's own symmetry. Charged formation energies have Kumagai and Oba's correction, with r²SCAN's static permittivity and its slope in the strain. Their dipoles take the band edge's own slope, in place of the program's estimated offset.", "known_error": "Against measurements, and as a share of their mean size, HSE06 missed the volumes of 12 dopants in Si, Ge, GaAs and diamond by 20% on average, the pressure shifts of 16 levels in Si, Ge, GaAs and InP by 19%, and the traceless dipoles of 6 defects in Si and diamond by 26%, with every clear sign right. Most of those levels' shifts are largely the band's own. No other host was checked, and so no oxide or nitride.", "definitions": "Strain and stress are positive in tension. The conventional cell's a lies along x and its b in the plane of x and y, and tensors are listed as xx, yy, zz, yz, xz and xy. The elastic dipole is minus the formation energy's slope in the strain, with the atoms' chemical potentials fixed. The relaxation volume is that energy's slope in the pressure, where 1 Å³ is 6.24 meV/GPa. It's the crystal's change of volume at a fixed number of sites. An atom's listed neighbours are only its nearest, and may leave out bonds that are over about a tenth longer. A charged defect's values depend on where its electrons go, and have the Fermi level tied to the valence band's top unless they name the conduction band. Where a strain splits either edge, dipoles and slopes take its mean, while the series takes the highest valence state and the lowest conduction one. Under biaxial strain the crystal is a film on the named plane with a free face, and under uniaxial stress a bar along the named direction with free sides, both by linear elasticity. The values hold only for the printed form and its copies under the host's symmetry. Any form on an unlike site or along an unlike bond wasn't strained, though it can lie close in energy and have slopes of the other sign.", "notes": ["By the search it can also take the charge +4, +5 and +6, at which it wasn't strained.", "All the methods share a supercell and k-point that needn't have the host's symmetry. Where an unpaired electron has nearly equal orbitals to choose from, that can pick one or turn the dipole."], "host_crystal": {"space_group": "C2/m", "a_b_c_Å": {"HSE06": [12.279, 3.042, 5.808], "DD-r²SCAN": [12.163, 3.017, 5.77], "r²SCAN": [12.256, 3.04, 5.809]}, "β_in_HSE06_degrees": 103.8, "volume_per_atom_Å3": {"HSE06": 10.53, "DD-r²SCAN": 10.28, "r²SCAN": 10.51}, "bulk_modulus_GPa": {"HSE06": 181, "DD-r²SCAN": 197, "r²SCAN": 181}, "elastic_constants_in_HSE06_GPa": {"C11": 246, "C12": 127, "C13": 135, "C15": -19, "C22": 357, "C23": 81, "C25": 14, "C33": 358, "C35": 8, "C44": 52, "C46": 18, "C55": 76, "C66": 99}, "band_gap_eV": {"HSE06": 4.19, "DD-r²SCAN": 5.74, "r²SCAN": 3.02}, "gap_under_pressure_meV_per_GPa": {"HSE06": 46.3, "DD-r²SCAN": 44.7, "r²SCAN": 45.0, "G₀W₀": 53.8}, "dipole_to_add_per_unit_charge_for_the_conduction_band_in_HSE06_eV": [8.4, 7.8, 9.0, 0.0, -0.6, 0.0]}, "states": [{"charge": 2, "net_spin_μB": 5, "structure_in_HSE06": {"point_group_within_0.04_Å": "1", "in_words": "One Fe has 5 O at 1.94 to 2.10 Å, and lies 0.20 Å from a site of Ga, which in the perfect crystal has 6 neighbours at a mean 2.00 Å. One S has 1 O at 1.66 Å and 1 Ga at 2.26 Å, and lies 0.67 Å from a site of O, which in the perfect crystal has 3 neighbours at a mean 1.91 Å. The host's other largest moves are O by 0.85 Å and Ga by 0.48 Å. The largest moments, in μB, are 4.18 on Fe, 0.15 on O, 0.14 on O and 0.12 on O.", "nearest_atoms_Å": ["Fe -0.45 0.95 0.80", "S 0.43 -0.95 -0.80", "O 1.83 -1.71 -1.29", "O -2.31 0.76 0.26", "O -0.10 2.35 -0.49", "O -0.61 2.38 2.12", "O 1.49 0.83 1.39", "O -0.61 -0.74 2.04", "Ga -0.74 -0.75 -2.72"]}, "Bader_charges_and_volumes_in_HSE06": "Fe +1.91 e and 7.9 Å³; S +0.01 e and 17.0 Å³; the perfect host's Ga +2.01 e and 7.7 Å³; the perfect host's O -1.34 e and 12.4 Å³", "elastic_dipole_eV": {"HSE06": [7.5, 17.0, 19.9, 0.1, 4.1, 4.5], "DD-r²SCAN": [8.6, 18.5, 21.1, -0.1, 4.6, 4.8], "r²SCAN": [7.2, 16.4, 19.2, -0.2, 3.8, 4.4]}, "relaxation_volume_Å3": {"HSE06": 12.2, "DD-r²SCAN": 12.2, "r²SCAN": 11.7}, "relaxation_volume_with_the_Fermi_level_at_the_conduction_band_Å3": {"HSE06": 27.0, "DD-r²SCAN": 26.5, "r²SCAN": 26.1}, "slopes_of_the_formation_energy": {"meV_per_%_of_biaxial_strain": {"(0 0 1)": {"HSE06": -129, "DD-r²SCAN": -145, "r²SCAN": -122}}, "meV_per_%_of_strain_under_uniaxial_stress": {"[1 0 0]": {"HSE06": 25, "DD-r²SCAN": 20, "r²SCAN": 25}}}}, {"charge": 0, "net_spin_μB": 5, "structure_in_HSE06": {"point_group_within_0.04_Å": "1", "in_words": "One Fe has 5 O at 1.94 to 2.15 Å and 1 S at 2.31 Å, and lies 0.17 Å from a site of Ga, which in the perfect crystal has 6 neighbours at a mean 2.00 Å. One S has 2 Ga at 2.18 to 2.29 Å and 1 Fe at 2.31 Å, and lies 0.46 Å from a site of O, which in the perfect crystal has 3 neighbours at a mean 1.91 Å. The largest moments, in μB, are 4.17 on Fe, 0.14 on S, 0.14 on O and 0.12 on O.", "nearest_atoms_Å": ["Fe -0.43 0.82 0.69", "S 0.41 -0.82 -0.69", "O -2.31 0.71 0.24", "O -0.05 2.29 -0.57", "O -0.53 2.30 2.05", "O 1.56 0.77 1.35", "O -0.53 -0.84 2.05", "Ga -0.58 -0.81 -2.63", "Ga -0.40 -2.45 0.70"]}, "Bader_charges_and_volumes_in_HSE06": "Fe +1.87 e and 7.7 Å³; S -1.00 e and 20.2 Å³", "elastic_dipole_eV": {"HSE06": [11.2, 13.6, 19.3, 0.3, -0.2, 0.0], "DD-r²SCAN": [12.6, 15.3, 21.2, 0.3, -0.2, 0.0], "r²SCAN": [11.7, 13.9, 19.4, 0.2, -0.2, 0.0]}, "relaxation_volume_Å3": {"HSE06": 12.5, "DD-r²SCAN": 12.7, "r²SCAN": 12.8}, "slopes_of_the_formation_energy": {"meV_per_%_of_biaxial_strain": {"(0 0 1)": {"HSE06": -130, "DD-r²SCAN": -145, "r²SCAN": -133}}, "meV_per_%_of_strain_under_uniaxial_stress": {"[1 0 0]": {"HSE06": -10, "DD-r²SCAN": -12, "r²SCAN": -12}}}}, {"charge": -1, "net_spin_μB": 4, "structure_in_HSE06": {"point_group_within_0.04_Å": "1", "in_words": "One Fe has 5 O at 1.99 to 2.26 Å and 1 S at 2.31 Å, and lies on a site of Ga, which in the perfect crystal has 6 neighbours at a mean 2.00 Å. One S has 2 Ga at 2.16 to 2.27 Å and 1 Fe at 2.31 Å, and lies 0.48 Å from a site of O, which in the perfect crystal has 3 neighbours at a mean 1.91 Å. The largest moments, in μB, are 3.59 on Fe.", "nearest_atoms_Å": ["Fe -0.44 0.83 0.67", "S 0.42 -0.83 -0.68", "O -2.38 0.75 0.23", "O 0.03 2.42 -0.61", "O -0.53 2.42 2.06", "O 1.58 0.79 1.40", "Ga -0.57 -0.78 -2.59", "O -0.53 -0.92 2.10", "Ga -0.42 -2.40 0.72"]}, "Bader_charges_and_volumes_in_HSE06": "Fe +1.41 e and 9.1 Å³; S -1.04 e and 20.3 Å³", "elastic_dipole_eV": {"HSE06": [14.0, 17.5, 22.5, 0.0, -0.8, -0.1], "DD-r²SCAN": [15.4, 19.4, 24.6, 0.0, -1.0, -0.1], "r²SCAN": [14.3, 17.7, 22.1, 0.0, -0.7, 0.0]}, "relaxation_volume_Å3": {"HSE06": 15.3, "DD-r²SCAN": 15.4, "r²SCAN": 15.4}, "relaxation_volume_with_the_Fermi_level_at_the_conduction_band_Å3": {"HSE06": 7.9, "DD-r²SCAN": 8.3, "r²SCAN": 8.2}, "slopes_of_the_formation_energy": {"meV_per_%_of_biaxial_strain": {"(0 0 1)": {"HSE06": -177, "DD-r²SCAN": -191, "r²SCAN": -180}}, "meV_per_%_of_strain_under_uniaxial_stress": {"[1 0 0]": {"HSE06": -14, "DD-r²SCAN": -15, "r²SCAN": -16}}}}], "levels": [{"transition": "(+2/0)", "above_the_valence_band_eV": {"HSE06": 1.6, "DD-r²SCAN": 2.23, "r²SCAN": 0.7}, "growth_of_its_distance_from_the_valence_band_meV_per_GPa": {"HSE06": 1, "DD-r²SCAN": 2, "r²SCAN": 3}, "growth_of_its_distance_from_the_conduction_band_meV_per_GPa": {"HSE06": 45, "DD-r²SCAN": 43, "r²SCAN": 42}}, {"transition": "(0/-1)", "above_the_valence_band_eV": {"HSE06": 3.57, "DD-r²SCAN": 4.46, "r²SCAN": 2.99}, "growth_of_its_distance_from_the_valence_band_meV_per_GPa": {"HSE06": 18, "DD-r²SCAN": 17, "r²SCAN": 16}, "growth_of_its_distance_from_the_conduction_band_meV_per_GPa": {"HSE06": 29, "DD-r²SCAN": 28, "r²SCAN": 29}}], "agreement_of_the_methods": "Each of the defect's volumes and slopes has 3 methods. Of the 14 that aren't close to zero, they agree on every sign, and their range is a median 8% of the largest size. They agree on the order of the charges' volumes.", "series_in_HSE06": {"hydrostatic_pressure": {"volume_change_%": [-1.5, 0.0, 1.5], "pressure_GPa": [2.8, 0.0, -2.63], "band_gap_eV": [4.316, 4.19, 4.065], "charge_+2": {"change_in_formation_energy_meV": [208, 0, -208], "the_same_at_the_conduction_band_meV": [460, 0, -458], "mean_distance_from_Fe_to_its_5_nearest_O_Å": [1.983, 1.991, 2.0], "mean_distance_from_S_to_its_1_nearest_O_Å": [1.665, 1.664, 1.663]}, "charge_0": {"change_in_formation_energy_meV": [215, 0, -208], "mean_distance_from_Fe_to_its_5_nearest_O_Å": [2.024, 2.034, 2.044], "mean_distance_from_S_to_its_2_nearest_Ga_Å": [2.226, 2.234, 2.242]}, "charge_-1": {"change_in_formation_energy_meV": [263, 0, -257], "mean_distance_from_Fe_to_its_4_nearest_O_Å": [2.076, 2.086, 2.096], "mean_distance_from_S_to_its_2_nearest_Ga_Å": [2.207, 2.214, 2.221]}, "(+2/0)_above_the_valence_band_eV": [1.607, 1.604, 1.604], "(0/-1)_above_the_valence_band_eV": [3.618, 3.569, 3.52]}, "biaxial_strain_on_(0 0 1)": {"strain_%": [-2.0, -1.0, 0.0, 1.0, 2.0], "stress_GPa": [-7.17, -3.62, 0.0, 3.62, 7.17], "volume_change_per_unit_strain": 1.39, "band_gap_eV": [4.386, 4.293, 4.19, 4.038, 3.861], "rise_of_the_valence_top_beyond_its_mean_slope_meV": [-2, -1, 0, 41, 98], "charge_+2": {"change_in_formation_energy_meV": [262, 129, 0, -46, -61], "the_same_at_the_conduction_band_meV": [654, 335, 0, -351, -720], "mean_distance_from_Fe_to_its_5_nearest_O_Å": [1.973, 1.982, 1.991, 2.001, 2.01], "mean_distance_from_S_to_its_1_nearest_O_Å": [1.666, 1.665, 1.664, 1.664, 1.663]}, "charge_0": {"change_in_formation_energy_meV": [267, 131, 0, -128, -255], "mean_distance_from_Fe_to_its_5_nearest_O_Å": [2.014, 2.024, 2.034, 2.045, 2.056], "mean_distance_from_S_to_its_2_nearest_Ga_Å": [2.233, 2.233, 2.234, 2.235, 2.237]}, "charge_-1": {"change_in_formation_energy_meV": [348, 175, 0, -220, -462], "mean_distance_from_Fe_to_its_4_nearest_O_Å": [2.07, 2.078, 2.086, 2.096, 2.106], "mean_distance_from_S_to_its_2_nearest_Ga_Å": [2.215, 2.214, 2.214, 2.214, 2.214]}, "(+2/0)_above_the_valence_band_eV": [1.606, 1.605, 1.604, 1.563, 1.507], "(0/-1)_above_the_valence_band_eV": [3.651, 3.613, 3.569, 3.478, 3.363]}, "uniaxial_stress_along_[1 0 0]": {"strain_%": [-1.0, 0.0, 1.0], "stress_GPa": [-1.6, 0.0, 1.59], "volume_change_per_unit_strain": 0.39, "band_gap_eV": [4.221, 4.19, 4.157], "charge_+2": {"change_in_formation_energy_meV": [-26, 0, 31], "the_same_at_the_conduction_band_meV": [36, 0, -35], "mean_distance_from_Fe_to_its_5_nearest_O_Å": [1.988, 1.991, 1.994], "mean_distance_from_S_to_its_1_nearest_O_Å": [1.664, 1.664, 1.664]}, "charge_0": {"change_in_formation_energy_meV": [10, 0, -10], "mean_distance_from_Fe_to_its_5_nearest_O_Å": [2.03, 2.034, 2.038], "mean_distance_from_S_to_its_2_nearest_Ga_Å": [2.236, 2.234, 2.233]}, "charge_-1": {"change_in_formation_energy_meV": [14, 0, -17], "mean_distance_from_Fe_to_its_4_nearest_O_Å": [2.081, 2.086, 2.092], "mean_distance_from_S_to_its_2_nearest_Ga_Å": [2.216, 2.214, 2.212]}, "(+2/0)_above_the_valence_band_eV": [1.621, 1.604, 1.583], "(0/-1)_above_the_valence_band_eV": [3.574, 3.569, 3.562]}}, "run_times": ["HSE06 relaxation and search for lower states of the perfect supercell, in the DFT code (170 atoms): 29 s on one H200.", "HSE06 relaxation and search for lower states, in the DFT code, 3 runs (170 atoms): 32 to 52 s each on one H100.", "HSE06 relaxations and searches for lower states under strain of the perfect supercell, in the DFT code, 2 runs (170 atoms): 53 to 57 s each on one H200.", "HSE06 relaxations and searches for lower states under strain of the perfect supercell, in the DFT code (170 atoms): 91 s on one H100.", "HSE06 relaxations and searches for lower states under strain, in the DFT code, 3 runs (170 atoms): 203 to 322 s each on one H100.", "DD-r²SCAN relaxation and search for lower states of the perfect supercell, in the DFT code (170 atoms): 42 s on one H200.", "DD-r²SCAN relaxation and search for lower states, in the DFT code, 3 runs (170 atoms): 46 to 69 s each on one H100.", "r²SCAN relaxation and search for lower states of the perfect supercell, in the DFT code (170 atoms): 139 s on 8 vCPUs (AMD EPYC).", "r²SCAN relaxation and search for lower states, in the DFT code, 3 runs (170 atoms): 304 to 600 s each on 8 vCPUs (AMD EPYC 9755)."]}